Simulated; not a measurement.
{"title": "Diffusion of Fe through hexagonal VN, as an interstitial", "series": ["Fe in conducting nitrides, between the sites", "Guests in hexagonal VN, between the sites"], "method": "Plane-wave PAW DFT in our DFT code, in a neutral periodic cell of the ideal crystal, of fixed size, at 0 K, with no zero-point energy or spin–orbit coupling. The learned potential PET-OMat-S 1.0 proposed starting structures, and gives none of the values. r²SCAN relaxed them with quicker settings: a 2×2×2 k-mesh, a smearing of 0.2 eV, coarser grids, larger cores for a host's late metals, and plane waves that fade out around 390 eV. r²SCAN's energies are single points at those structures, on a 6×6×6 mesh (interpolated from a coarser one) with that cutoff at 510 eV and a search for lower electronic and magnetic states, and are extrapolated from a smearing of 0.1 eV to none. PBEsol, RPBE and optB86b-vdW gave single points on the coarse mesh, with spin only where r²SCAN has moments and with those structures stretched to each one's own lattice, and take r²SCAN's correction for the mesh.", "search": "The potential found 7 forms and tried 36 paths between them. r²SCAN then made 9 relaxations, screened the saddles that could matter by single points, and made 9 climbing-image elastic bands, from bent starts. No saddle's vibrations were calculated. The search lets the guest push out a host atom that stays near, but adds no other defect to the ideal crystal. This is diffusion through the perfect lattice, while in a real film grain boundaries are often much faster.", "definitions": "The migration barrier is the highest saddle of the lowest path found on which the guest can travel without end, over the defect's lowest form. The highest saddle over the guest's own element is the solution energy plus the barrier. The guest comes from body-centred cubic Fe, whose atoms' moments, in μB, are 2.6 in r²SCAN, 2.1 in PBEsol, 2.2 in RPBE and 2.1 in optB86b-vdW. A relaxation volume is by how much the defect would swell the crystal at a fixed shape (which the bulk modulus also assumes), and directions are on the conventional cell's three axes.", "known_errors": "Interstitials' barriers in compounds haven't been checked against measurements. In tests, a final mesh 1.6 times as dense moved 9 barriers by 0.01 eV on average (0.4% of their size, and 0.03 eV at most), and 21 vacancies' formation energies by 0.03 eV on average (1.4% of their size, and 0.13 eV at most). Cells of twice the size moved 14 barriers by 0.09 eV on average (3.0% of their size, and 0.39 eV at most), and 12 vacancies' formation energies by 0.07 eV on average (2.3% of their size, and 0.29 eV at most). VASP in our DFT code's place moved 7 barriers by 0.01 eV on average (0.3% of their size, and 0.02 eV at most), and 4 vacancies' formation energies by 0.01 eV on average (0.3% of their size, and 0.02 eV at most). The search can miss a lower path or form. Of 53 routes that a test searched again, twice as hard and with other potentials, 4 ended with a saddle or a resting form over 0.1 eV lower, and 2 with one that much higher, by up to 23% of the barrier. ", "host": {"name": "hexagonal VN", "structure": "WC type", "space_group": "P-6m2 (187)", "r²SCAN lattice constants, Å": [2.728, 2.728, 2.633], "r²SCAN bulk modulus, GPa": 359, "supercell": "128 sites, at least 10.53 Å from their images", "formation energy, eV per atom": {"r²SCAN": -1.35, "PBEsol": -1.38, "RPBE": -0.97, "optB86b-vdW": -1.37}, "r²SCAN mean Bader charges, e": {"V": 1.49, "N": -1.49}, "r²SCAN chemical potentials, in eV from the pure elements'": {"V-rich": {"V": 0.0, "N": -2.71}, "N-rich": {"V": -2.71, "N": 0.0}}}, "values": {"migration barrier, eV": {"r²SCAN": 2.14, "PBEsol": 2.21, "RPBE": 2.04, "optB86b-vdW": 2.1}, "solution energy, eV": {"r²SCAN": 8.03, "PBEsol": 7.5, "RPBE": 7.26, "optB86b-vdW": 7.36}, "highest saddle over the guest's own element, eV": {"r²SCAN": 10.17, "PBEsol": 9.71, "RPBE": 9.3, "optB86b-vdW": 9.47}, "directions": "That barrier is for travel in all three dimensions.", "agreement": "r²SCAN, PBEsol, RPBE and optB86b-vdW put the migration barrier from 2.04 to 2.21 eV, a spread of 8% of r²SCAN's value."}, "rates": {"about": "Each is log₁₀ of a rate in s⁻¹, as ν exp(−E/kT) with that functional's energy. ν is 7.4 THz, the frequency in a sine-shaped well of the limiting hop's r²SCAN height, length and mass. That leaves out the entropy and the number of equivalent hops, which can add two or more decades, and an error of 0.1 eV is 0.75 decades at 400 °C.", "one interstitial's passages over the highest saddle": {"100 °C": {"r²SCAN": -16.1, "PBEsol": -17.0, "RPBE": -14.6, "optB86b-vdW": -15.5}, "400 °C": {"r²SCAN": -3.2, "PBEsol": -3.7, "RPBE": -2.4, "optB86b-vdW": -2.9}, "800 °C": {"r²SCAN": 2.8, "PBEsol": 2.5, "RPBE": 3.3, "optB86b-vdW": 3.0}}}, "the lowest form, in r²SCAN": {"form": "The guest lies off the sites, 1.4 Å from the nearest.", "guest's nearest atoms' distances, Å": {"N": [1.7, 1.82, 1.82], "V": [2.14, 2.14, 2.15, 2.15]}, "guest's Bader charge, e": 0.05, "guest's Bader volume, Å³": 8.3, "guest's moment, μB": 0.0, "relaxation volume, Å³": 15.2, "atoms around the guest (x y z from it, Å)": "N 1.48 0.84 0.00; N -1.68 0.70 0.00; N -0.22 -1.81 0.00; V -0.21 1.60 -1.41; V -0.21 1.60 1.41; V 1.29 -0.99 -1.41; V 1.29 -0.99 1.41; V -1.61 -0.94 -1.35; V -1.61 -0.94 1.35; N 1.23 0.70 2.65; N 1.23 0.70 -2.65; N -0.17 3.07 0.00; N 2.58 -1.69 0.00; N -1.54 0.71 -2.65; N -1.54 0.71 2.65; N -0.15 -1.70 2.65; N -0.15 -1.70 -2.65; V 2.62 1.51 1.34; V 2.62 1.51 -1.34; N -2.92 -1.69 0.00"}, "the highest saddle, in r²SCAN": {"on a hop in which": "the guest moves 1.84 Å", "guest's nearest atoms' distances, Å": {"N": [1.73, 1.77], "V": [1.75, 2.04, 2.24]}, "guest's Bader charge, e": 0.31, "guest's Bader volume, Å³": 8.7, "guest's moment, μB": 0.38, "relaxation volume, Å³": 17.7, "atoms around the guest (x y z from it, Å)": "N 0.49 -0.62 1.54; V -1.63 0.62 -0.09; N 0.51 -0.57 -1.60; V 2.01 0.37 -0.08; V 0.47 -2.18 -0.06; N -1.00 1.96 1.31; N -1.00 1.96 -1.45; V 0.42 2.65 -0.06; V -0.97 0.30 2.58; N -2.43 -0.51 1.32; N -2.42 -0.51 -1.45; V -0.96 0.30 -2.70; N 1.80 1.88 1.27; N 1.81 1.89 -1.40; V -2.32 -2.06 -0.06; V 1.80 0.29 2.61; N -0.95 -2.86 1.26; V 1.80 0.30 -2.73; N -0.95 -2.85 -1.37; V 0.41 -2.12 2.63; N 3.17 -0.49 1.28; V 0.42 -2.09 -2.72"}, "path": {"about": "Energies here are r²SCAN's with the quicker settings, over form A, which is the lowest with the final ones. These hops can be repeated without end, and each round advances the guest by 2.63 Å along [0 0 1] on average.", "forms": {"A": {"energy, eV": 0.0, "form": "The guest lies off the sites, 1.4 Å from the nearest."}, "B": {"energy, eV": 2.12, "form": "The guest lies off the sites, 1.0 Å from the nearest. Empty or shared site: V (1.0 Å from the guest). An atom of V lies off the sites, 1.74 Å from the guest."}}, "hops": [{"from": "A", "to": "B", "in which": "the guest moves 1.84 Å", "top, eV": 2.13}, {"from": "B", "to": "A", "in which": "the guest moves 1.84 Å", "top, eV": 2.13}]}, "run_times": ["r²SCAN relaxation of the perfect supercell, in our DFT code (128 atoms): 50 s on 16 vCPUs (AMD EPYC).", "r²SCAN single points at the full cutoff, on the fine mesh with a search for lower electronic states, and on the coarse mesh, in our DFT code (128 atoms): 379 s on 32 vCPUs (AMD EPYC).", "single points in PBEsol, RPBE, optB86b-vdW, in our DFT code (128 atoms): 97 s on 8 vCPUs (AMD EPYC).", "relaxations of a reference crystal or molecule in each functional, in our DFT code, 8 runs (1 to 2 atoms): 8 to 26 s each on 8 vCPUs (AMD EPYC).", "a search for forms and paths with the learned potential PET-OMat-S 1.0, which only proposes structures (129 atoms): 838 s on 8 vCPUs (AMD EPYC).", "a stretch of the search for the lowest path, which is many r²SCAN relaxations and elastic bands, in our DFT code (129 atoms): 954 s on one H100.", "r²SCAN single points at the full cutoff, on the fine mesh with a search for lower electronic states, and on the coarse mesh, in our DFT code, 4 runs (129 atoms): 37 to 45 s each on one H100.", "single points in PBEsol, RPBE, optB86b-vdW, in our DFT code (129 atoms): 69 s on one H100."]}